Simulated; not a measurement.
{"material": "amorphous Al₇₀Ta₁₉Si₁₁ oxide", "family": "silicate, aluminate and oxynitride glasses", "design": {"Al": 70, "Mg": 0, "Sr": 0, "La": 0, "Y": 0, "Sc": 0, "Ta": 19, "Ti": 0, "nitrogen": 0}, "nominal_atomic_percent": {"Al": 25.5, "Ta": 6.92, "Si": 4.01, "O": 63.57}, "method": "One small cell of this glass, which a learned potential quenched from the melt. r²SCAN in the DFT code relaxed the atoms without spin, in a cell whose volume the potential had set, and HSE06 was run on the result. A gap lies between a cell's highest filled and lowest empty levels at Γ, so tail and defect states count. The formation energy is from the elements' crystals and O₂ and N₂ molecules, with no correction. The quench is many orders of magnitude faster than any real melt's, and the glass has no hydrogen or pores, so a deposited film may be denser or lighter. This composition may crystallise or unmix when it is really melted.", "check_against_measurements": "None of these values has been checked against measurements.", "atoms_in_the_cell": {"Al": 21, "O": 50, "Si": 3, "Ta": 5}, "shows_crystalline_order": false, "formation_energy_ev_per_atom": -3.06, "r2scan_gap_ev": 4.16, "hse06_gap_ev": 5.347, "relaxation": {"converged": true, "steps": 8, "energy_change_ev": -0.213, "largest_force_left_ev_per_angstrom": 0.037}, "structure_from_the_learned_potential": {"cubic_cell_side_angstrom": 9.974, "positions_angstrom": {"Al": [[8.24, 9.445, 0.863], [5.804, 0.912, 9.23], [7.041, 8.925, 4.101], [7.71, 4.417, 1.702], [0.737, 1.849, 4.32], [1.793, 4.735, 0.879], [8.002, 3.168, 8.705], [5.426, 8.585, 1.785], [5.505, 3.886, 5.659], [6.471, 5.927, 7.814], [3.476, 7.316, 9.801], [2.579, 7.979, 2.75], [3.419, 3.297, 3.459], [3.115, 1.792, 6.217], [9.636, 0.87, 7.028], [1.022, 3.21, 8.182], [9.923, 2.302, 1.048], [3.827, 1.212, 1.216], [4.004, 8.781, 7.121], [6.381, 1.445, 6.376], [4.382, 0.364, 4.141]], "O": [[5.028, 0.066, 0.646], [0.661, 5.818, 1.571], [5.77, 5.528, 6.164], [7.909, 0.39, 6.741], [1.035, 3.381, 0.011], [8.751, 8.778, 4.204], [3.976, 9.142, 2.878], [2.056, 2.036, 7.506], [0.931, 4.71, 7.294], [1.339, 8.499, 3.796], [6.075, 0.479, 4.651], [0.476, 0.33, 5.445], [7.054, 3.061, 5.543], [0.147, 6.402, 9.039], [5.954, 4.391, 1.706], [3.059, 5.526, 9.847], [0.186, 7.563, 6.124], [3.058, 3.983, 1.875], [9.535, 8.203, 0.71], [2.264, 0.755, 0.554], [3.52, 0.13, 5.717], [7.988, 4.777, 7.987], [6.625, 8.24, 5.745], [2.914, 8.509, 8.563], [5.533, 4.901, 8.89], [4.764, 2.436, 6.262], [9.602, 0.614, 0.64], [4.866, 7.256, 0.84], [6.647, 2.151, 8.248], [0.395, 9.686, 8.183], [7.249, 9.644, 9.362], [8.768, 5.206, 5.54], [5.442, 7.568, 7.992], [8.12, 5.944, 0.953], [7.939, 7.139, 7.814], [8.344, 3.147, 0.556], [3.869, 7.526, 5.859], [2.376, 2.513, 4.714], [0.565, 2.192, 2.652], [8.153, 4.002, 3.312], [4.082, 1.722, 2.93], [9.529, 2.68, 5.261], [5.91, 7.539, 3.469], [7.081, 9.258, 2.17], [4.492, 4.426, 4.331], [2.198, 8.013, 0.984], [9.439, 2.353, 8.028], [3.302, 6.519, 3.388], [4.579, 2.44, 0.102], [5.328, 0.104, 7.597]], "Si": [[9.554, 6.542, 0.584], [8.425, 3.768, 4.863], [0.205, 8.695, 4.893]], "Ta": [[4.655, 4.338, 0.427], [1.183, 9.379, 9.83], [4.737, 6.539, 4.592], [6.965, 8.728, 7.506], [9.551, 5.997, 7.141]]}}, "structure_relaxed_by_dft": {"cubic_cell_side_angstrom": 9.974, "positions_angstrom": {"Al": [[8.252, 9.418, 0.868], [5.938, 0.743, 9.156], [7.082, 8.904, 4.036], [7.688, 4.448, 1.744], [0.726, 1.845, 4.346], [1.777, 4.774, 0.922], [7.994, 3.144, 8.768], [5.4, 8.636, 1.725], [5.492, 3.859, 5.675], [6.488, 5.877, 7.81], [3.423, 7.352, 9.797], [2.595, 7.979, 2.736], [3.365, 3.293, 3.476], [3.1, 1.786, 6.238], [9.624, 0.905, 7.019], [1.022, 3.197, 8.231], [9.92, 2.326, 1.089], [3.802, 1.314, 1.164], [4.045, 8.755, 7.095], [6.364, 1.379, 6.327], [4.356, 0.343, 4.116]], "O": [[5.03, 0.183, 0.593], [0.631, 5.842, 1.602], [5.785, 5.493, 6.165], [7.906, 0.414, 6.733], [1.029, 3.404, 0.053], [8.815, 8.846, 4.071], [3.992, 9.142, 2.828], [2.065, 2.031, 7.547], [0.912, 4.671, 7.284], [1.402, 8.505, 3.823], [6.053, 0.414, 4.636], [0.493, 0.321, 5.462], [7.036, 3.021, 5.547], [0.113, 6.341, 9.046], [5.93, 4.448, 1.766], [3.006, 5.585, 9.866], [0.154, 7.563, 6.096], [3.011, 4.078, 1.961], [9.536, 8.194, 0.709], [2.242, 0.78, 0.515], [3.504, 0.139, 5.71], [7.978, 4.719, 7.997], [6.856, 8.177, 5.685], [2.943, 8.513, 8.524], [5.526, 4.947, 8.946], [4.763, 2.406, 6.283], [9.609, 0.615, 0.681], [4.863, 7.309, 0.766], [6.629, 2.136, 8.353], [0.379, 9.703, 8.192], [7.313, 9.555, 9.348], [8.747, 5.172, 5.579], [5.488, 7.577, 7.904], [8.095, 5.968, 0.977], [7.95, 7.067, 7.863], [8.344, 3.16, 0.613], [3.962, 7.565, 5.767], [2.351, 2.521, 4.756], [0.571, 2.2, 2.684], [8.169, 3.984, 3.337], [4.03, 1.722, 2.921], [9.516, 2.645, 5.316], [5.91, 7.52, 3.465], [7.047, 9.267, 2.14], [4.482, 4.384, 4.343], [2.196, 8.058, 0.972], [9.437, 2.332, 8.1], [3.344, 6.513, 3.332], [4.351, 2.651, 0.126], [5.409, 0.055, 7.519]], "Si": [[9.541, 6.527, 0.591], [8.409, 3.738, 4.894], [0.214, 8.7, 4.871]], "Ta": [[4.622, 4.458, 0.479], [1.141, 9.414, 9.848], [4.752, 6.487, 4.539], [7.05, 8.65, 7.428], [9.562, 5.965, 7.14]]}}, "run_times": ["a learned potential's quench at 7 K/ps in LAMMPS, 4 melts to a run, 4 runs (400 to 401 atoms): 3,744 to 4,257 s each on 4 vCPUs (AMD EPYC).", "a learned potential's quench of 6 small cells in LAMMPS (80 atoms): 291 s on 4 vCPUs (AMD EPYC).", "r²SCAN relaxation, 6 runs (79 to 82 atoms): 19 to 78 s each on 16 vCPUs (AMD EPYC, Intel Xeon).", "r²SCAN single point, 6 runs (79 to 82 atoms): 6 to 15 s each on 16 vCPUs (AMD EPYC, Intel Xeon).", "HSE06 single point, 6 runs (79 to 82 atoms): 11 to 54 s each on 16 vCPUs (AMD EPYC, Intel Xeon)."]}